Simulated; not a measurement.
{"film": "amorphous In–Ga oxide (In:Ga = 1:2)", "defect": "one H in an oxygen vacancy", "series": "Single H atoms in oxygen vacancies in amorphous In–Ga oxide (In:Ga = 1:2), from site to site", "method": "Plane-wave PAW DFT in our DFT code, at the one k-point (¼, ¼, ¼) and at the film's own fixed lattice. r²SCAN found the structures, with the middle of a smooth cutoff at 330 eV in the searches and then at 540 eV. HSE06, DD-PBE0 and HISS are single points at those structures, at 510 eV. DD-PBE0 has 1/ε∞ = 0.284 of exact exchange, by the film's calculated ε∞, and HISS is a double range-separated hybrid. An even number of electrons was relaxed without spin, and then tested for a lower magnetic state in r²SCAN, but in the hybrids only at saddles with a narrow gap. \"HSE06, relaxed\" is no single point, but has each structure converged again in HSE06. At each charge DFT relaxed starting structures about the site, and for a full shell that stayed there a learned potential proposed more. The lowest form at the site was taken, which needn't be the lowest in the cell. Where hops were searched, it then settled, step by step, into any lower minimum that it reaches with its electrons kept, either over less than 0.2 eV or, if that minimum is no hop away, by a way no higher than its lowest hop. Values are for the settled form unless they say otherwise. Only forms with the H on metal were searched, and a hydroxyl beside trapped electrons may lie lower. Further electrons count as the defect's if a metal within 4.2 Å of the H has a good share of them, so their trap may be a new bond beside it. Some starts at −1 moved metals or an O by 1 to 3 Å to make room for one, and how fast such a form arises is unknown. The learned potential followed up only the first round of those starts, and only where that gave a new or lower form. A hop moves an O or H by over 1.5 Å to another site, or changes what an H is bonded to. It keeps any trapped electrons at every minimum and saddle on its way, and in r²SCAN has a barrier back of at least 0.15 eV. Its barrier is r²SCAN's highest saddle over the start, with no zero-point energy or correction for images. Where it has several, those within 0.1 eV of that one were tested too, and some lower ones, as where its prefactor is large. Its rate adds the waiting time over any of them that lengthens the wait by a quarter or more in some method. An untested one may still be the slowest. A rate is along that one way, and counts no time in any minimum but the start. A hop's end may fall further. A single hop may be undone, so these aren't the activation energies of diffusion. Climbing-image nudged elastic bands (NEBs) ran towards the likeliest neighbouring minima. A saddle was sought at each hump, and any that converged was relaxed down both sides, until saddles, or NEBs with no hump, joined the two ends, or a few rounds had run. The lowest hops found are given, with each sort of end in turn. Rates are from harmonic transition-state theory with quantum modes and no thermal expansion, times Skodje and Truhlar's tunnelling factor for a parabolic barrier. A prefactor is one saddle's rate divided by exp(−barrier/kT), so it includes the zero-point energy, which the barrier leaves out. Every method's rate has r²SCAN's prefactor, in which any other mode within 15 cm⁻¹ of zero counts as 15. The modes are the whole cell's, at the lower cutoff. Structures and charges are r²SCAN's. In, Ga and Zn count as bonded to O within 2.65, 2.35 and 2.5 Å, and to H within 2.45, 2.2 and 2.25. A bond to O is broken or made if it passes that by 0.15 Å on both sides. Coordinates are in Å from the O, the vacant site, the H or the middle of two H.", "film's_making": "The film is modelled by 8 cubic, periodic and stoichiometric cells of 180 atoms, with no surface and no hydrogen of their own. A learned potential cooled each from a melt, at 10 K/ps from 1,900 to 700 K, at no pressure. r²SCAN relaxed the cells to zero pressure, though a cube keeps a shear stress of about 1 GPa, and aged them: it put a vacancy (neutral, and +2) or a proton at each O, or a hydride beside each metal atom, relaxed, undid that and relaxed again, and kept any form that was over 0.04 eV lower with no O–O or metal–metal bond. A wider search can still find lower ones. A sputtered or ALD film isn't made so, and its structure may differ.", "known_errors": "At 34 sites r²SCAN's search was repeated with twice the effort and another seed. Of their 50 lowest barriers, 37 stayed within 0.05 eV. The rest moved by a median of 24%, and three several-fold, mostly as the defect began in another form. At the full cutoff and with opposite finite differences, 12 hops' r²SCAN prefactors moved by 0.08 of a decade (root mean square; 20%), but the harmonic approximation itself wasn't tested. Converged again in cells eight times as large, in r²SCAN at the lower cutoff, 61 barriers moved by 0.10 eV (root mean square; 12% of their mean), and most where the defect rearranges the film widely. Nine more had saddles whose filled level lay over r²SCAN's conduction edge or within 0.3 eV of it, and at least four of those ionised. Even with their electrons kept at the defect, the nine fell by 25% on average (17% in HSE06 at those structures), and two by over 75%. At the same structures, 31 r²SCAN barriers differed in VASP by 0.05 eV (root mean square; 6%). Against the RPA at the same structures, 36 barriers of defects with H were on average 12% lower in r²SCAN, and 7 to 8% in HSE06 and DD-PBE0, while HISS's scattered by 12%. For 24 of bare vacancies, the root mean square difference was 5% in HSE06 and DD-PBE0, 10% in r²SCAN and 14% in HISS.", "lab_check": "We found no measured barrier or rate that is known to be this defect's, so these values are unchecked. Models of films' anneals and transistors' drift that were built on like calculations have missed their tests against measurements.", "cell": {"atoms": "In24 Ga48 O108", "side_Å": 13.02, "film's_density_g/cm³": 5.82}, "site": "cell 1, site 135 (InGa3), an O that was chosen at random, apart from its cell's others", "charges": [{"charge": "+1", "start": {"vacant_O_site_in_the_perfect_film": {"its_metals_(and_how_many_O_each_has)": "Ga at 1.96 Å (5 O), Ga at 2.02 Å (5 O), In at 2.14 Å (5 O), Ga at 2.24 Å (6 O)", "Bader_charge_e": -1.3, "electron's_potential_energy_over_the_mean_at_O_eV": -0.51}, "hydrogen_is": "H on metal", "hydrogen": [{"nearest_O_Å": 2.442, "its_metals": "In at 1.83 Å (4 O), Ga at 2.08 Å (4 O)", "Bader_charge_e": -0.47}]}, "search": "68 relaxations at neighbouring places, 38 NEBs and 44 saddles", "hops": [{"hop": "H moves among the metals", "saddles_on_the_way": 2, "H_moves_Å": [2.21], "film's_change": {"furthest_move": "O by 1.49 Å", "move_over_0.5_Å": "6 O, 1 In and 1 Ga", "bonds_broken": "4 In–O and 3 Ga–O", "bonds_made": "4 In–O and 2 Ga–O"}, "saddle": {"its_unstable_mode_moves_most": "H", "hydrogen": [{"nearest_O_Å": 2.338, "its_metals": "In at 1.74 Å (5 O)", "Bader_charge_e": -0.4}], "atoms_within_3.5_Å_of_the_moving_H_xyz": "H 0.00 0.00 0.00; In -1.03 0.48 1.32; O 1.57 -0.29 -1.71; O 0.21 -2.35 -0.74; Ga -0.15 -1.09 -2.22; Ga 2.02 -1.62 -0.41; O 0.84 -0.17 2.52; O -0.47 2.52 0.86; O -1.28 0.32 -2.42; O -2.01 -1.52 1.31; Ga 2.25 0.69 1.70; Ga 0.77 2.97 -0.44; Ga -1.21 -2.85 0.37; O 2.21 2.23 0.71; O 3.23 -0.32 0.42; Ga 0.65 -2.07 2.69", "imaginary_wavenumber_cm⁻¹": 77}, "end": {"hydrogen_is": "H on metal", "hydrogen": [{"nearest_O_Å": 2.411, "its_metals": "In at 1.81 Å (4 O), Ga at 1.91 Å (5 O)", "Bader_charge_e": -0.46}]}, "end_over_the_start_eV": {"r²SCAN": 0.35, "HSE06": 0.34, "DD-PBE0": 0.34, "HISS": 0.28, "HSE06, relaxed": 0.35}, "barrier_eV": {"r²SCAN": 0.71, "HSE06": 0.69, "DD-PBE0": 0.69, "HISS": 0.66, "HSE06, relaxed": 0.71}, "barrier's_range_across_methods": {"eV": 0.05, "percent_of_their_mean": 8}, "zero-point_change_eV": 0.02, "rates": {"100 °C": {"prefactor_THz": 1.9, "log10_of_the_rate_per_second": {"r²SCAN": 2.7, "HSE06": 2.9, "DD-PBE0": 3.0, "HISS": 3.4, "HSE06, relaxed": 2.7}, "range_in_decades": 0.7, "H's_rate_over_D's": 0.9}, "250 °C": {"prefactor_THz": 2.2, "log10_of_the_rate_per_second": {"r²SCAN": 5.5, "HSE06": 5.7, "DD-PBE0": 5.7, "HISS": 6.0, "HSE06, relaxed": 5.5}, "range_in_decades": 0.5, "H's_rate_over_D's": 1.0}, "400 °C": {"prefactor_THz": 2.4, "log10_of_the_rate_per_second": {"r²SCAN": 7.1, "HSE06": 7.2, "DD-PBE0": 7.2, "HISS": 7.5, "HSE06, relaxed": 7.1}, "range_in_decades": 0.4, "H's_rate_over_D's": 1.0}}}, {"hop": "from H on metal to a hydroxyl", "saddles_on_the_way": 2, "H_moves_Å": [2.68], "film's_change": {"furthest_move": "In by 0.97 Å", "move_over_0.5_Å": "1 In and 2 O", "bonds_broken": "2 In–O and 1 Ga–O", "bonds_made": "1 In–O and 1 Ga–O"}, "saddle": {"its_unstable_mode_moves_most": "H", "hydrogen": [{"nearest_O_Å": 1.346, "next_O_Å": 2.55, "between_those_O_Å": 2.81, "nearest_O's_metals": "Ga at 1.90 Å (5 O), Ga at 2.03 Å (5 O), Ga at 2.29 Å (5 O), In at 2.63 Å (6 O)", "its_metals": "In at 1.97 Å (4 O)", "Bader_charge_e": 0.02}], "atoms_within_3.5_Å_of_the_moving_H_xyz": "H 0.00 0.00 0.00; O 0.66 -0.36 -1.12; In -1.71 0.30 0.92; Ga 1.37 -1.72 0.00; Ga -0.91 -1.46 -1.76; O -2.12 -0.12 -1.41; Ga 1.51 0.70 2.04; O 2.53 -0.35 0.80; O -0.45 -2.65 -0.33; O -1.19 2.42 0.96; O 1.50 2.23 1.01; Ga 0.09 2.93 -0.24; In 2.70 1.25 -0.71; O 1.31 -2.60 1.65; O 0.54 -0.19 3.40; O -2.71 -1.59 1.50", "imaginary_wavenumber_cm⁻¹": 1252}, "end": {"hydrogen_is": "a hydroxyl", "hydrogen": [{"nearest_O_Å": 0.983, "next_O_Å": 1.86, "between_those_O_Å": 2.69, "nearest_O's_metals": "Ga at 1.98 Å (5 O), Ga at 2.09 Å (5 O), In at 2.59 Å (6 O)", "Bader_charge_e": 0.62}], "trapped_electrons": {"of_the_highest_filled_level": "In with 4 O has 24% (and gains 0.73 e), Ga with 4 O has 13% (and gains 0.36 e)", "closest_of_those_metals": "In–Ga at 2.89 Å, against 3.56 in the perfect film"}}, "end_over_the_start_eV": {"r²SCAN": 0.51, "HSE06": 0.39, "DD-PBE0": 0.41, "HISS": 0.48}, "barrier_eV": {"r²SCAN": 1.41, "HSE06": 1.45, "DD-PBE0": 1.51, "HISS": 1.7, "HSE06, relaxed": 1.46}, "barrier's_range_across_methods": {"eV": 0.29, "percent_of_their_mean": 19}, "zero-point_change_eV": -0.06, "rates": {"100 °C": {"prefactor_THz": 430.0, "log10_of_the_rate_per_second": {"r²SCAN": -4.5, "HSE06": -5.0, "DD-PBE0": -5.8, "HISS": -8.4, "HSE06, relaxed": -5.1}, "range_in_decades": 3.9, "H's_rate_over_D's": 3.2}, "250 °C": {"prefactor_THz": 160.0, "log10_of_the_rate_per_second": {"r²SCAN": 0.6, "HSE06": 0.2, "DD-PBE0": -0.4, "HISS": -2.2, "HSE06, relaxed": 0.1}, "range_in_decades": 2.8, "H's_rate_over_D's": 2.0}, "400 °C": {"prefactor_THz": 110.0, "log10_of_the_rate_per_second": {"r²SCAN": 3.5, "HSE06": 3.2, "DD-PBE0": 2.7, "HISS": 1.3, "HSE06, relaxed": 3.1}, "range_in_decades": 2.2, "H's_rate_over_D's": 1.7}}, "notes": ["At the end, relaxing in HSE06 led to another structure, with a move of 0.9 Å, so that has no value."]}, {"hop": "from H on metal to a hydroxyl", "saddles_on_the_way": 2, "H_moves_Å": [2.06], "film's_change": {"furthest_move": "In by 0.87 Å", "move_over_0.5_Å": "1 In, 1 Ga and 1 O", "bonds_broken": "1 In–O and 1 Ga–O", "bonds_made": "1 In–O and 1 Ga–O"}, "saddle": {"its_unstable_mode_moves_most": "H", "hydrogen": [{"nearest_O_Å": 1.374, "next_O_Å": 2.43, "between_those_O_Å": 2.67, "nearest_O's_metals": "Ga at 1.93 Å (4 O), Ga at 1.94 Å (5 O), In at 2.56 Å (6 O)", "its_metals": "In at 1.99 Å (4 O)", "Bader_charge_e": 0.01}], "atoms_within_3.5_Å_of_the_moving_H_xyz": "H 0.00 0.00 0.00; O -0.03 -1.08 -0.85; In -1.15 1.59 0.33; Ga -1.53 -1.74 0.19; Ga 2.30 -0.11 -0.66; O 1.98 -1.07 0.90; Ga -0.17 0.04 -2.42; Ga 0.54 -0.53 2.32; O -2.30 -0.27 0.87; O 1.45 1.00 -1.89; O -0.35 -2.19 1.59; O -1.45 1.30 -2.02; In 1.26 -3.00 0.24; O 1.22 1.43 2.77; O 3.17 1.33 0.21", "imaginary_wavenumber_cm⁻¹": 1265}, "end": {"hydrogen_is": "a hydroxyl", "hydrogen": [{"nearest_O_Å": 0.974, "next_O_Å": 2.23, "between_those_O_Å": 2.8, "nearest_O's_metals": "Ga at 2.01 Å (5 O), Ga at 2.11 Å (5 O)", "Bader_charge_e": 0.52}], "trapped_electrons": {"of_the_highest_filled_level": "In with 4 O has 23% (and gains 0.76 e), Ga with 4 O has 11% (and gains 0.34 e)", "closest_of_those_metals": "In–Ga at 2.86 Å, against 3.56 in the perfect film"}}, "end_over_the_start_eV": {"r²SCAN": 0.64, "HSE06": 0.62, "DD-PBE0": 0.67, "HISS": 0.86, "HSE06, relaxed": 0.62}, "barrier_eV": {"r²SCAN": 1.44, "HSE06": 1.49, "DD-PBE0": 1.55, "HISS": 1.76, "HSE06, relaxed": 1.49}, "barrier's_range_across_methods": {"eV": 0.32, "percent_of_their_mean": 21}, "zero-point_change_eV": -0.06, "rates": {"100 °C": {"prefactor_THz": 700.0, "log10_of_the_rate_per_second": {"r²SCAN": -4.6, "HSE06": -5.2, "DD-PBE0": -6.1, "HISS": -8.9, "HSE06, relaxed": -5.3}, "range_in_decades": 4.3, "H's_rate_over_D's": 3.2}, "250 °C": {"prefactor_THz": 270.0, "log10_of_the_rate_per_second": {"r²SCAN": 0.5, "HSE06": 0.1, "DD-PBE0": -0.5, "HISS": -2.5, "HSE06, relaxed": 0.1}, "range_in_decades": 3.1, "H's_rate_over_D's": 2.0}, "400 °C": {"prefactor_THz": 200.0, "log10_of_the_rate_per_second": {"r²SCAN": 3.5, "HSE06": 3.2, "DD-PBE0": 2.7, "HISS": 1.1, "HSE06, relaxed": 3.1}, "range_in_decades": 2.4, "H's_rate_over_D's": 1.7}}}]}], "note_on_the_runs": "A run of rough relaxations has up to four, with the time of all and the steps of the longest.", "run_times": ["rough r²SCAN relaxations of a search, in our DFT code, 26 runs (180 atoms): 581 to 2,963 s each on 4 vCPUs (AMD EPYC, Intel Xeon).", "rough r²SCAN bands, with their saddles and descents, in our DFT code, 17 runs (180 atoms): 138 to 10,045 s each on 8 vCPUs (AMD EPYC, Intel Xeon).", "rough r²SCAN bands, with their saddles and descents, in our DFT code, 21 runs (180 atoms): 412 to 5,451 s each on 4 vCPUs (AMD EPYC, Intel Xeon).", "r²SCAN saddle search and single point, in our DFT code, 3 runs (180 atoms): 210 to 735 s each on 8 vCPUs (AMD EPYC, Intel Xeon).", "single points in HSE06, DD-PBE0, HISS, with the search for lower states, in our DFT code, 6 runs (180 atoms): 40 to 59 s each on one H100.", "HSE06 saddle search and single point, in our DFT code, 3 runs (180 atoms): 32 to 49 s each on one H100.", "r²SCAN relaxation and single point, in our DFT code, 3 runs (180 atoms): 190 to 584 s each on 8 vCPUs (AMD EPYC, Intel Xeon).", "HSE06 relaxation and single point, in our DFT code, 3 runs (180 atoms): 25 to 34 s each on one H100.", "the whole cell's rough r²SCAN force constants, by finite differences, in our DFT code, 4 runs (180 atoms): 197 to 272 s each on one H100."]}